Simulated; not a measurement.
{"reaction": "Ni(CH3O)Cl + CH3OH → Ni(CH3O)2 + HCl", "what": "Protolysis in the gas: the CH3O of CH3OH takes the place of Cl on Ni, and that leaves with its H.", "about": "One reaction of two uncharged molecules in the gas. The first is a precursor for atomic layer or chemical vapour deposition, a fragment of one or the product of its earlier exchanges, and the other a co-reactant, etchant, by-product or radical that it may meet. Such reactions run where doses overlap, and are only analogues of those on a surface. The reaction was listed by rule, so the same pair may react faster in another way, and its molecules may never have been made. Each is taken as a monomer, though some, such as BH3 and many of Al's, dimerise. Formulas show which atoms are joined, and no multiple bonds.", "method": {"program": "PySCF 2.15.1, in Gaussian basis sets with density fitting. Elements beyond Kr have scalar-relativistic core potentials, and lighter ones no relativity.", "search": "The learned potential OrbMol-v2 searched each molecule's shapes, conformers and spins. It sought the path from random guesses with the bonds half made, and by drawing the free molecules together, and followed each saddle down on both sides. Isomers of one complex are taken to interconvert freely.", "structures": "The lowest few forms of each molecule and the lowest path's saddles were relaxed in ωB97X-D3(BJ), in def2-TZVP with def2-SVP on C and H. So were that path's intermediates, and the reactants' complex and the deepest one where the potential binds them by over 34 kJ/mol, in one whole spin. That functional also gave the harmonic vibrations (by finite differences), the dipoles, the Mayer bond orders and the Hirshfeld charges, whose free atoms are spherical, spin-restricted Hartree–Fock ones.", "energies": "Single points on those structures in def2-TZVPD, with no counterpoise correction. ωB97M-V is the main method, and each molecule has the spin that is lowest in it. Open shells are unrestricted, and so is a singlet saddle, pair's complex or molecule with a partly filled d shell, where ωB97X-D3(BJ) finds that lower. Those states were tested for stability only in that functional, from which the others start. The d⁰ molecules of Cr, Ru and Os were tested too, unless a doubt says otherwise, but are taken as open shells only where all four functionals prefer that by 8 kJ/mol or more, since exact exchange favours it. Other singlet molecules are restricted and untested. r²SCAN has no exact exchange, and usually puts barriers too low. Spin–orbit coupling is left out, but for the levels of free O, OH and halogen atoms, which are from separate first-order PBE0 runs in our DFT code.", "CCSD(T)": "On restricted Hartree–Fock orbitals with a frozen core, in def2-TZVPP, plus MP2's change on going to def2-QZVPP. It isn't extrapolated to a complete basis. Transition metals' outer s and p shells, and the d shells of Ga to Br and In to I, are correlated in these valence bases with no counterpoise correction, which overbinds their saddles and complexes (by up to 26 kJ/mol, or 39%, in a few tests in MP2).", "thermal_terms": "Ideal gases at 1 bar, of rigid rotors with unscaled harmonic vibrations, each in one conformer. The entropy of modes under about 100 cm⁻¹ is damped by Grimme's formula. All the methods share these terms.", "rates": "Transition-state theory from the free reactants over each saddle, with Eckart's tunnelling. That is in series with their meeting, as hard spheres 5 Å across, and with the products' parting, by detailed balance with such a meeting (or for a single product, with its falling apart at kT/h). They're forward rates, in the limit of high pressure, with any complex in a steady state. An error of 10 kJ/mol changes one eightfold at 300 °C. The shared entropies' error can be tenfold too, and isn't in the spread."}, "known_errors": ["Against measurements on small molecules, ωB97M-V missed three of our five marks. Its reaction enthalpies are off by 7 kJ/mol on average (8%) in 27 cases with no transition metal, which passed, and by 20 (24%) in 14 with one, which missed. Its 16 rates of abstraction are off threefold on average, which passed. Its 12 other rates are off twentyfold, and their changes between like cases by 106%, which missed. The worst are its only two of transition metals: Ti(NMe2)4 with NH3 is ten million times too slow, for no known reason, and Fe(CO)4 with H2, which changes spin, 20,000 times too fast. Its 20 activation energies are off by 7 kJ/mol (42%), which missed. In that order CCSD(T), which lacks that Ti case, is off by 6%, 16%, elevenfold, eightfold and 21%. Four more cases have no calculated rate. Nearly all the rates are of silanes and germanes, and none is of Mo, W, Ru, Rh or Ir, nor of an exchange between centres, a silylation, an addition to an oxo or a transfer of O.", "In 47 random cases with a rate, most of them small, a separate search from other random starts gave one over ten times higher in 1 (2%), by 300,000 times, and over ten times lower in 2.", "DFT refines only the potential's lowest saddle for a stage, unless that fails. "], "molecules": {"Ni(CH3O)Cl": {"spin": "triplet", "reacting_bonds": ["Ni–Cl 2.08 Å, order 1.08"], "charges_e": ["Ni +0.40"], "dipole_D": 3.22, "symmetry_number": 1}, "CH3OH": {"spin": "singlet", "reacting_bonds": ["H–O 0.96 Å, order 0.98"], "dipole_D": 1.78, "symmetry_number": 1}, "Ni(CH3O)2": {"spin": "triplet", "reacting_bonds": ["Ni–O 1.71 Å, order 1.00"], "charges_e": ["Ni +0.43"], "dipole_D": 0.04, "symmetry_number": 2}, "HCl": {"spin": "singlet", "reacting_bonds": ["H–Cl 1.28 Å, order 0.99"], "dipole_D": 1.26, "symmetry_number": 1}}, "reaction_enthalpy_at_298_K_kJ_mol": {"ωB97M-V": 73.0, "PW6B95-D3(BJ)": 72.6, "PBE0-D3(BJ)": 73.1, "r²SCAN-D4": 66.4, "CCSD(T)": 67.4, "range": "6.7 kJ/mol, 10% of their mean size", "signs": "agree"}, "of_which_zero_point_kJ_mol": -11.0, "reaction_entropy_at_298_K_J_mol_K": -22.5, "ωB97M-V_reaction_free_energy_at_1_bar_kJ_mol": {"100 °C": 82.0, "200 °C": 85.1, "300 °C": 88.3, "400 °C": 91.4}, "paths": [{"whole_spin": "triplet", "tries": 72, "path": "The lowest found. A lower one may exist.", "stages": [{"no_barrier": "On the potential the free products can fall together into the reactants' complex with no barrier. ωB97X-D3(BJ) single points at 22 places on that approach, from +2 to -163 kJ/mol over those molecules in their lowest spins, show none over 4 kJ/mol, though one between two of them wouldn't show, and that functional and basis tend to bind more than ωB97M-V does."}], "lowest_complexes_found": [{"what": "the reactants' complex", "enthalpy_over_the_free_reactants_at_298_K_kJ_mol": {"ωB97M-V": -77.5, "PW6B95-D3(BJ)": -67.0, "PBE0-D3(BJ)": -70.4, "r²SCAN-D4": -72.4, "range": "10.5 kJ/mol, 15% of their mean size", "signs": "agree"}, "entropy_at_298_K_J_mol_K": -152.8, "parting": ["Ni–Cl 2.14 Å, order 0.94", "H–O 0.97 Å, order 0.95"], "forming": ["Ni–O 2.06 Å, order 0.32", "H–Cl 2.95 Å, order 0.02"], "charge_on_the_first_reactants_atoms_e": -0.21, "spin_on_them": 1.95}]}], "rates": {"no_saddle": "The methods enter only by the reaction's free energy, so their agreement says nothing of the rate's error.", "°C": [100, 200, 300, 400], "log10_rate_constant_cm3_per_molecule_and_s": {"ωB97M-V": [-20.9, -18.7, -17.3, -16.3], "PW6B95-D3(BJ)": [-20.8, -18.7, -17.3, -16.3], "PBE0-D3(BJ)": [-20.9, -18.7, -17.3, -16.4], "r²SCAN-D4": [-19.9, -18.0, -16.7, -15.8], "CCSD(T)": [-20.1, -18.1, -16.8, -15.9], "range": [1.0, 0.7, 0.6, 0.6]}, "ωB97M-V_log10_chance_per_collision": [-11.5, -9.4, -8.1, -7.1], "ωB97M-V_limited_at_300_°C_by": "the products' parting, so this is only a ceiling, and the need to line up can make the real rate far lower"}, "doubts": ["Some of these results are doubtful; see the notes after them."], "notes_on_the_results": {"doubts": ["CCSD(T) is unsure for Ni(CH3O)Cl, whose T1 diagnostic is 0.076.", "CCSD(T) is unsure for Ni(CH3O)2, whose T1 diagnostic is 0.070."]}, "run_times": ["search over shapes, conformers and spins, with the learned potential OrbMol-v2, 4 runs (2 to 11 atoms): 10 to 45 s each on 4 vCPUs (AMD EPYC).", "ωB97X-D3(BJ) relaxations and vibrations, and single points in four functionals, in PySCF (7 atoms): 1,181 s on 16 vCPUs (AMD EPYC).", "ωB97X-D3(BJ) relaxations and vibrations, and single points in four functionals, in PySCF, 2 runs (2 to 6 atoms): 8 to 31 s each on 4 vCPUs (AMD EPYC).", "ωB97X-D3(BJ) relaxations and vibrations, and single points in four functionals, in PySCF (11 atoms): 1,504 s on 8 vCPUs (AMD EPYC).", "search for a reaction's path, with the learned potential OrbMol-v2 (13 atoms): 182 s on 16 vCPUs (Intel Xeon).", "ωB97X-D3(BJ) single points along a path, in PySCF (13 atoms): 1,353 s on 8 vCPUs (AMD EPYC).", "ωB97X-D3(BJ) relaxation of a complex, its vibrations, and single points in four functionals, in PySCF (13 atoms): 1,291 s on 8 vCPUs (AMD EPYC).", "CCSD(T) in a triple-zeta basis, and MP2 in that and a quadruple-zeta one, in PySCF (7 atoms): 4,438 s on 8 vCPUs (Intel Xeon).", "CCSD(T) in a triple-zeta basis, and MP2 in that and a quadruple-zeta one, in PySCF, 2 runs (2 to 6 atoms): 4 to 21 s each on 4 vCPUs (AMD EPYC).", "CCSD(T) in a triple-zeta basis, and MP2 in that and a quadruple-zeta one, in PySCF (11 atoms): 7,682 s on 16 vCPUs (AMD EPYC)."]}